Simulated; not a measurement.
{"film": "amorphous InGaZnO₄ (cooled at 3 K/ps)", "defect": "a doubly ionised oxygen vacancy", "series": "Oxygen vacancies in whole cells of amorphous In–Ga–Zn oxides, from film to film", "method": "Plane-wave PAW DFT in our DFT code, at the one k-point (¼, ¼, ¼) and at the film's own fixed lattice. r²SCAN found the structures, with the middle of a smooth cutoff at 330 eV in the searches and then at 540 eV. HSE06, DD-PBE0 and HISS are single points at those structures, at 510 eV. DD-PBE0 has 1/ε∞ = 0.275 of exact exchange, by the film's calculated ε∞, and HISS is a double range-separated hybrid. An even number of electrons was relaxed without spin, and then tested for a lower magnetic state in r²SCAN, but not in the hybrids. \"HSE06, relaxed\" has each structure converged again in HSE06. The search alone was at the k-point (½, ½, ½). A site is named by the metals about its O in the perfect film. A vacancy's site is the O's place that is left over when all O are matched to those by the least movement. The vacancy was relaxed at every O, and again with each near O halfway into it. Further starts came from a learned potential, which relaxed nine hard shakes at every O, and annealed the 16 lowest sites for 16 ps at up to 900 K. The neutral vacancy was relaxed at every O and about the lowest ionised forms, with metals drawn together, but had no anneal of its own, which may raise the level. A neutral form counts only if it keeps its electrons, though one that gives them to the conduction band may lie lower. A minimum or a hop wasn't kept if its atoms that move over 0.5 Å (16 or more, for a neutral form) form a chain across the cell, and so join their own images. A glass can relax for good when it's disturbed. So at low or limiting minima the defect was undone and the film relaxed, and any gain of over 0.05 eV was added back there, and at each minimum that is nearer to that film than to the first. That test can miss a gain, so a low site may still owe some of its depth to one. It can also find a gain that a form hadn't taken, which puts that form too high. A vacancy's O was put back in its own place and in other holes, 24 of them for the lowest sites. Hops between those minima were then tried in rounds, the likeliest to carry the flow first, by nudged elastic bands, and each saddle was converged and relaxed down both sides. It gets the lesser of their gains, and lies no lower than either. A converged elastic band also joins its own ends, at its top, and a low one that failed to was run longer, with twice the images. A band can step over a narrow saddle or a gain, or pass through a minimum or a hop that spans the cell, and so may join its ends too low. A minimum's chain across the cell was counted from the first film. But once the search had ended, up to two refused minima of charge +2 were tested further, if they lay over 0.05 eV under the lowest and had no chain as counted from a film that had relaxed for good. Each was kept if it stayed that low after more tests for a gain, and also after allowing for its change against plain vacancies in a cell four times as large. A gain that those tests found was also added back at any kept minimum that is nearer to its film than to every earlier one. The long-range barrier is the top of the lowest way that was found from a site to its own periodic image, over the cell's lowest site, without the zero-point energy. The diffusivity D is that of one defect in equilibrium on the whole periodic network, as the mean of three axes. The search aims at the lowest way in any direction, so D is often that of one channel, which repeats from cell to cell. Rates are from harmonic transition-state theory with quantum modes and no thermal expansion, times Skodje and Truhlar's tunnelling factor for a parabolic barrier. A prefactor is one saddle's rate divided by exp(−barrier/kT), so it includes the zero-point energy, which the barrier leaves out. Every method's rate has r²SCAN's prefactor, in which any other mode within 15 cm⁻¹ of zero counts as 15. The modes are the whole cell's, at the search's settings. A site's share of the time includes its vibrations' free energy, and a rate from the lowest site counts only for that site's share. Only the sites and saddles that matter most were converged at 540 eV, and have their own hybrids and modes. The rest keep the search's energies, moved as those moved on average, though a hybrid can reorder them by a few tenths of an eV. A linear fit of ours, of the hybrids' energies to interatomic distances, then picked any further minima of charge +2 that a hybrid might put under the lowest, and up to three of those were converged too. One was passed over if it lay in another relaxed film, or if its own or a neighbour's undoing showed a gain in r²SCAN, or by that fit one of over half its depth in a hybrid. No value is the fit's. It also picked saddles to converge, where their assumed heights made a hybrid's way across seem too low or too high. A step's free energy is never taken as lower than that of either end. Where unconverged minima more than halved D in that way, the weightiest were converged too. A missed hop would make D too low, and a missed deeper site too high. A real film also has rarer and deeper sites than one cell, and other defects that trap, so fewer defects should move more slowly there. A formation energy has the Fermi level at the same method's conduction edge, with the atoms at rest, counts O from ½O₂ and H from ½H₂, and has Kumagai and Oba's correction for a charge's images, as the mean over the cell's converged structures at that charge. The level is the Fermi level at which the lowest forms that were found at the two charges tie, wherever they lie in the cell. It's counted from that edge, so one in the gap is negative. D is the vacancy's, as the net flow of O that it carries, and not a tracer's. D at the edge is for the Fermi level at the conduction edge, if the ionised vacancy freely becomes the cell's lowest neutral one, which is assumed not to move. That one's hops would raise it, and a lower neutral form would lower it. It leaves out the charge +1, and the change in vibrations between those two. In, Ga and Zn count as bonded to O within 2.65, 2.35 and 2.5 Å, and to H within 2.45, 2.2 and 2.25. A bond to O is broken or made if it passes that by 0.15 Å on both sides.", "film's_making": "The film is modelled by 8 cubic, periodic and stoichiometric cells of 168 atoms, with no surface and no hydrogen of their own. A learned potential cooled each from a melt, at 3 K/ps from 1,900 to 700 K, at no pressure. r²SCAN relaxed the cells to zero pressure, though a cube keeps a shear stress of about 1 GPa, and aged them: it put a vacancy (neutral, and +2) or a proton at each O, or a hydride beside each metal atom, relaxed, undid that and relaxed again, and kept any form that was over 0.04 eV lower with no O–O or metal–metal bond. A wider search can still find lower ones. A sputtered or ALD film isn't made so, and its structure may differ.", "known_errors": "An ionised vacancy's change fills much of so small a cell, so one cell's figures are rough. In six cells of different compositions, r²SCAN's search went on with more starts at every O, about 65% more hops and a longer anneal at 1,000 K. That found a lower way across in three, by 0.10 to 0.32 eV, and moved the barrier by 0.13 eV (root mean square; 9%) and D at 300 °C by 0.9 of a decade. In 12 cells the lowest site and the two weightiest saddles were converged again in a cell eight times as large, in r²SCAN at the lower cutoff and with no new search. The heights of 19 saddles moved by 0.27 eV (root mean square; 19% of the mean barrier), and by up to 0.8, while 5 didn't converge. None of those cells was of lowered density. A minimum that is nearer to several relaxed films than to the first takes the greatest of their gains, which may be too much. At the search's own sites every method takes r²SCAN's gain, which the lowest has in about a third of the cells. Some of a site's depth in a hybrid may be a gain of the film's that r²SCAN lacks. The remaining tests were of single hops in such films. At the full cutoff and with opposite finite differences, 12 hops' r²SCAN prefactors moved by 0.08 of a decade (root mean square; 20%), but the harmonic approximation itself wasn't tested. At the same structures, 31 r²SCAN barriers differed in VASP by 0.05 eV (root mean square; 6%). Against the RPA at the same structures, 36 barriers of defects with H were on average 12% lower in r²SCAN, and 7 to 8% in HSE06 and DD-PBE0, while HISS's scattered by 12%. For 24 of bare vacancies, the root mean square difference was 5% in HSE06 and DD-PBE0, 10% in r²SCAN and 14% in HISS.", "lab_check": "We found no measured barrier or rate that is known to be this defect's, so these values are unchecked. Models of films' anneals and transistors' drift that were built on like calculations have missed their tests against measurements.", "cell": {"name": "cell 7", "atoms": "In24 Ga24 Zn24 O96", "side_Å": 12.9, "film's_density_g/cm³": 5.88, "defects_per_cm³": "5e+20"}, "search": "743 relaxations and 630 tried hops gave 459 minima and 281 saddles that were kept. Of those, 7 sites and 11 tops were converged at 540 eV and kept, which in r²SCAN at 300 °C have 88% of the defect's time and 45% of the resistance. The main ones are given.", "lowest_sites": [{"site": "O 82 (In2GaZn)", "film's_change": {"furthest_move": "O by 1.22 Å", "move_over_0.5_Å": "1 O and 2 Zn", "bonds_broken": "1 Ga–O and 3 Zn–O", "bonds_made": "1 In–O and 2 Zn–O"}, "over_the_lowest_eV": {"r²SCAN": 0.0, "HSE06": 0.03, "DD-PBE0": 0.08, "HISS": 0.21, "HSE06, relaxed": 0.01}, "share_of_the_defect's_time_in_r²SCAN": {"100 °C": "35%", "400 °C": "20%"}}, {"site": "O 82 (In2GaZn)", "film's_change": {"furthest_move": "O by 1.20 Å", "move_over_0.5_Å": "1 O", "bonds_broken": "1 Ga–O and 1 Zn–O", "bonds_made": "1 In–O and 1 Zn–O"}, "over_the_lowest_eV": {"r²SCAN": 0.05, "HSE06": 0.08, "DD-PBE0": 0.13, "HISS": 0.27, "HSE06, relaxed": 0.06}, "share_of_the_defect's_time_in_r²SCAN": {"100 °C": "8%", "400 °C": "9%"}}, {"site": "O 138 (GaZn2)", "film's_change": {"furthest_move": "Zn by 1.45 Å", "move_over_0.5_Å": "4 Zn, 7 O, 3 Ga and 1 In", "bonds_broken": "3 Ga–O and 5 Zn–O", "bonds_made": "1 In–O, 2 Ga–O and 7 Zn–O"}, "over_the_lowest_eV": {"r²SCAN": 0.05, "HSE06": 0.0, "DD-PBE0": 0.0, "HISS": 0.0, "HSE06, relaxed": 0.0}, "share_of_the_defect's_time_in_r²SCAN": {"100 °C": "0%", "400 °C": "0%"}}, {"site": "O 132 (In2Ga)", "film's_change": {"furthest_move": "Zn by 1.47 Å", "move_over_0.5_Å": "3 Zn, 1 In and 7 O", "bonds_broken": "1 In–O and 3 Zn–O", "bonds_made": "2 In–O, 1 Ga–O and 5 Zn–O"}, "over_the_lowest_eV": {"r²SCAN": 0.08, "HSE06": 0.16, "DD-PBE0": 0.24, "HISS": 0.56, "HSE06, relaxed": 0.17}, "share_of_the_defect's_time_in_r²SCAN": {"100 °C": "29%", "400 °C": "27%"}}], "lowest_way_across_in_r²SCAN": {"steps": 25, "sites": "O 131 (InGa2Zn), O 82 (In2GaZn), O 154 (In2Ga), O 138 (GaZn2), O 117 (Ga2Zn), O 164 (InGa3), O 84 (GaZn2), O 93 (InZn3), O 103 (In2Ga), O 131 (InGa2Zn)"}, "limiting_steps": [{"step": "the film rearranges about the defect", "top": "a saddle", "sites": ["InZn3"], "O_moves_Å": 0.46, "film's_change": {"furthest_move": "Ga by 0.94 Å", "move_over_0.5_Å": "1 Ga", "bonds_broken": "1 Ga–O", "bonds_made": "1 In–O and 1 Ga–O"}, "moving_O's_metals": "Zn at 2.09 Å (4 O), In at 2.09 Å (5 O), In at 2.12 Å (6 O)", "atoms_within_3.5_Å_of_the_moving_O_xyz": "O 0.00 0.00 0.00; Zn 0.87 -0.30 -1.87; In -0.35 1.98 0.57; In 1.51 -0.98 1.12; Ga -2.02 -0.37 1.20; O -2.39 1.19 0.38; O 2.07 -1.66 -0.87; O 1.58 2.64 -0.02; O 0.26 -2.50 1.90; O -1.40 0.03 2.86; O -0.77 -2.83 -1.23; O -2.38 -2.06 0.83; O 2.91 0.58 1.48; Ga -0.88 -3.25 0.63", "imaginary_wavenumber_cm⁻¹": 100, "over_the_lowest_site_eV": {"r²SCAN": 1.23, "HSE06": 1.35, "DD-PBE0": 1.41, "HISS": 1.73, "HSE06, relaxed": 1.34}, "prefactor_from_r²SCAN's_lowest_site_THz": {"100 °C": 0.62, "200 °C": 0.52, "300 °C": 0.47, "400 °C": 0.44}, "share_of_the_network's_resistance_in_r²SCAN": {"100 °C": "23%", "400 °C": "2%"}, "sets_the_barrier_in": ["HSE06", "DD-PBE0", "HISS", "HSE06, relaxed"]}, {"step": "the film rearranges about the defect", "top": "a saddle", "sites": ["InZn3"], "O_moves_Å": 1.0, "film's_change": {"furthest_move": "Zn by 1.75 Å", "move_over_0.5_Å": "1 Zn, 3 O, 1 Ga and 1 In", "bonds_broken": "1 In–O, 1 Ga–O and 1 Zn–O", "bonds_made": "1 In–O, 1 Ga–O and 2 Zn–O"}, "moving_O's_metals": "In at 2.02 Å (4 O), In at 2.09 Å (5 O)", "atoms_within_3.5_Å_of_the_moving_O_xyz": "O 0.00 0.00 0.00; In -0.69 1.69 0.88; In 1.16 -1.05 1.37; Zn 0.45 0.23 -2.55; O 1.26 2.56 0.61; O 2.06 -2.09 -0.22; O -2.68 0.93 1.05; O -1.11 -2.87 -0.67; O 2.25 0.43 -2.18; O 2.51 0.45 2.06; Zn -1.83 -1.68 -2.16; O 0.12 -1.69 -2.85; O -0.05 -2.48 2.39", "imaginary_wavenumber_cm⁻¹": 78, "over_the_lowest_site_eV": {"r²SCAN": 1.38, "HSE06": 1.54, "DD-PBE0": 1.63, "HISS": 2.05, "HSE06, relaxed": 1.51}, "prefactor_from_r²SCAN's_lowest_site_THz": {"100 °C": 45.0, "200 °C": 34.0, "300 °C": 29.0, "400 °C": 26.0}, "share_of_the_network's_resistance_in_r²SCAN": {"100 °C": "19%", "400 °C": "14%"}}, {"step": "O moves into the vacancy", "top": "a saddle", "sites": ["InGa3", "GaZn2"], "O_moves_Å": 1.85, "film's_change": {"furthest_move": "O by 1.85 Å", "move_over_0.5_Å": "2 O", "bonds_broken": "1 Zn–O", "bonds_made": "1 In–O and 1 Zn–O"}, "moving_O's_metals": "Ga at 1.80 Å (4 O), Ga at 1.81 Å (4 O)", "atoms_within_3.5_Å_of_the_moving_O_xyz": "O 0.00 0.00 0.00; Ga 0.97 -0.41 1.46; Ga 0.38 0.40 -1.73; O 0.39 1.09 2.41; O 0.34 -1.26 -2.45; O 2.70 -0.32 0.79; O -2.65 0.26 1.34; Zn 1.01 -2.63 -1.05; O -0.57 1.77 -2.47; O 2.24 0.75 -2.01; Zn -1.61 1.40 2.43; Zn -2.41 -1.61 1.52; In 0.81 2.92 1.29; Ga 3.14 1.07 -0.40; O 1.03 -1.58 2.87", "imaginary_wavenumber_cm⁻¹": 103, "over_the_lowest_site_eV": {"r²SCAN": 1.1, "HSE06": 1.08, "DD-PBE0": 1.14, "HISS": 1.35, "HSE06, relaxed": 1.08}, "prefactor_from_r²SCAN's_lowest_site_THz": {"100 °C": 0.3, "200 °C": 0.29, "300 °C": 0.28, "400 °C": 0.27}, "share_of_the_network's_resistance_in_r²SCAN": {"100 °C": "3%", "400 °C": "10%"}}], "long-range_barrier_eV": {"r²SCAN": 1.26, "HSE06": 1.35, "DD-PBE0": 1.41, "HISS": 1.73, "HSE06, relaxed": 1.34}, "its_range_across_methods": {"eV": 0.47, "percent_of_their_mean": 33}, "that_barrier_plus_the_lowest_site's_formation_energy_eV": {"r²SCAN": 3.77, "HSE06": 4.02, "DD-PBE0": 4.86, "HISS": 5.1, "HSE06, relaxed": 4.11}, "plainly_relaxed_vacancies_over_the_lowest_site_in_r²SCAN_eV": {"least": 0.05, "median": 1.38}, "level_(+2/0)_between_the_lowest_forms,_from_the_conduction_edge_eV": {"r²SCAN": 0.03, "HSE06": -0.15, "DD-PBE0": -0.53, "HISS": -0.35, "HSE06, relaxed": -0.2}, "diffusivity": {"100 °C": {"log10_of_D_in_cm²/s": {"r²SCAN": -19.5, "HSE06": -20.5, "DD-PBE0": -20.8, "HISS": -24.4, "HSE06, relaxed": -20.5}, "range_in_decades": 4.9, "log10_of_D_at_the_edge": {"r²SCAN": -19.6, "HSE06": -23.4, "DD-PBE0": -34.3, "HISS": -33.9, "HSE06, relaxed": -24.4}}, "200 °C": {"log10_of_D_in_cm²/s": {"HSE06": -16.8, "DD-PBE0": -17.0, "HISS": -19.6, "HSE06, relaxed": -16.7}, "range_in_decades": 3.5, "log10_of_D_at_the_edge": {"HSE06": -18.6, "DD-PBE0": -27.3, "HISS": -27.0, "HSE06, relaxed": -19.4}}, "300 °C": {"log10_of_D_in_cm²/s": {"r²SCAN": -13.8, "HSE06": -14.3, "DD-PBE0": -14.5, "HISS": -16.4, "HSE06, relaxed": -14.3}, "range_in_decades": 2.6}, "400 °C": {"log10_of_D_in_cm²/s": {"r²SCAN": -12.3, "HSE06": -12.6, "DD-PBE0": -12.7, "HISS": -14.1, "HSE06, relaxed": -12.5}, "range_in_decades": 1.9, "log10_of_D_at_the_edge": {"r²SCAN": -12.3, "HSE06": -13.3, "DD-PBE0": -19.4, "HISS": -19.2, "HSE06, relaxed": -13.8}}}, "Arrhenius_fit_of_D": {"activation_energy_eV": {"r²SCAN": 1.21, "HSE06": 1.33, "DD-PBE0": 1.34, "HISS": 1.71, "HSE06, relaxed": 1.33}, "log10_of_D0_in_cm²/s": {"r²SCAN": -3.2, "HSE06": -2.6, "DD-PBE0": -2.7, "HISS": -1.4, "HSE06, relaxed": -2.5}}, "notes": ["The defect was undone at 55 minima of charge +2, and the film gained under 0.05 eV at each.", "In r²SCAN the barrier rests on a top that has only the search's energy, moved as the others' were.", "At 1 of the converged sites and tops the run in relaxed HSE06 failed or moved away, so the HSE06 single point stands in, plus the others' mean change on relaxing.", "At 1 of the sites and tops that matter the run at the full cutoff failed or moved away, so the search's energy stands in."], "run_times": ["rough r²SCAN relaxations of a search, in our DFT code, 15 runs (168 atoms): 35 to 341 s each on 8 vCPUs (AMD EPYC).", "rough r²SCAN searches for saddles, from guesses or nudged elastic bands, with their descents, in our DFT code, 15 runs (167 atoms): 41 to 131 s each on one H100.", "rough r²SCAN searches for saddles, from guesses or nudged elastic bands, with their descents, in our DFT code, 195 runs (167 atoms): 33 to 154 s each on one H200.", "rough r²SCAN relaxations of a search, in our DFT code, 159 runs (168 atoms): 8 to 46 s each on one H200.", "rough r²SCAN relaxations of a search, in our DFT code, 18 runs (168 atoms): 9 to 35 s each on one H100.", "rough r²SCAN nudged elastic bands with twice the images, and their saddles and descents, in our DFT code (167 atoms): 62 s on one H200.", "rough r²SCAN nudged elastic bands with twice the images, and their saddles and descents, in our DFT code (167 atoms): 43 s on one H100.", "r²SCAN relaxation and single point, in our DFT code, 7 runs (167 atoms): 13 to 21 s each on one H200.", "single points in HSE06, DD-PBE0, HISS, with the search for lower states, in our DFT code, 18 runs (167 atoms): 36 to 63 s each on one H200.", "HSE06 relaxation and single point, in our DFT code, 6 runs (167 atoms): 19 to 35 s each on one H200.", "the whole cell's rough r²SCAN force constants, by finite differences, in our DFT code, 18 runs (167 atoms): 112 to 161 s each on one H200.", "HSE06 relaxation and single point, in our DFT code (167 atoms): 28 s on one H100.", "r²SCAN saddle search and single point, in our DFT code, 10 runs (167 atoms): 13 to 22 s each on one H200.", "HSE06 saddle search and single point, in our DFT code, 10 runs (167 atoms): 25 to 36 s each on one H200.", "r²SCAN saddle search and single point, in our DFT code (167 atoms): 17 s on one H100.", "the whole cell's rough r²SCAN force constants, by finite differences, in our DFT code (167 atoms): 135 s on one H100.", "the molecule O₂ in each method, in our DFT code (2 atoms): 256 s on 8 vCPUs (AMD EPYC)."]}